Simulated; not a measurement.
{"material": "P4₂/mnm GeO₂(100) on P6₃/m PrBr₃(11-20)", "family": "junctions of semiconductors and insulators", "design": {"substrate": "PrBr3", "film": "GeO2", "fit": 1}, "method": "One abrupt interface between two stoichiometric slabs in vacuum, at 0 K, with the film strained to the substrate. Indices are on the axes of each space group's standard setting. Each crystal was relaxed beforehand in r²SCAN+rVV10 in VASP. The learned potential PET-MAD ranked its faces and endings, and with D3 chose the arrangement, and but for magnetic metals and some other magnets set the film's thinning and inner displacements and each slab's far face, which DFT holds as they are. r²SCAN+rVV10 in our DFT code (PAW, 480 eV, dipole correction) relaxed up to 6 Å on each side of the interface, and the same atoms of each slab alone, for up to three pairs of endings. The values are those of the pair with the highest work of separation less the cost of its two cuts, which is the potential's less what the bare slabs gain in DFT. Band edges are those of the unstrained bulk crystals in HSE06, plus any spin–orbit shift from r²SCAN in VASP, lined up by the atoms' potentials in each slab's middle, and followed to the interface along any field there.", "check_against_measurements": {"summary": "The valence offsets were compared with published measurements on 103 pairs, whatever face was measured, and the conduction offsets on 40, many of them derived from measured gaps. They were 0.91 and 0.93 eV off (root mean square). Half of the valence offsets were within 0.38 eV, but 19 missed by over 1 eV, and the worst by 3.9 eV. Sorted afterwards, those with a face that is said to be made neutral by a partly filled plane, or with a warning of a field, did no better than predicting no change, and those with a gap of over 6 eV were about 1.2 eV off. The work and the dipole are unchecked. About a fifth of the library was added after this comparison: most of its magnets, ordered alloys and semimetals, every crystal of over 24 atoms, and those with Pr, Nd or a noble gas.", "properties": {"valence offset": {"bar": "missed, with a mean error in a change of 0.92 eV, against a bar of 0.35 and 1.76 for predicting no change", "least_change_taken_as_resolved": "0.95 eV"}, "conduction offset": {"bar": "missed, with a mean error in a change of 0.70 eV, against a bar of 0.35 and 1.42 for predicting no change", "least_change_taken_as_resolved": "0.95 eV"}}}, "warnings": ["The 4f electrons of Pr are held in the core, as for a trivalent atom, by pslibrary's PAW files with an added f projector that was set by agreement with VASP.", "In real PrBr₃, 4f levels can lie inside this gap, which may then be narrower by over 1 eV, with a higher valence edge, and neither code has them.", "Nothing tests how far the two crystals would react in time, or whether this interface could be grown. Other faces, endings or oxygen contents can give very different values."], "caution": "Some of these results are doubtful; see the notes after them.", "substrate": {"formula": "PrBr3", "space_group": "P6_3/m", "lattice_lengths_A": [7.934, 7.934, 4.442], "face": "(11-20)", "cells_in_the_ending": 1, "outer_planes_before_relaxing": "Br, Br at 0.8 Å, Br at 1.3 Å, Pr₂ at 2.1 Å (the cut goes through a plane of Br₂, and leaves it partly filled, with Br)", "on_the_relaxed_bare_face": "each element's outermost atom lies at a depth of 0.0 Å for Br and 2.0 Å for Pr", "hse06_gap_eV": 4.31, "r2scan_rvv10_gap_without_spin_orbit_coupling_eV": 3.87, "spin_orbit_coupling_included": true, "bare_ionisation_energy_eV": 7.73, "bare_electron_affinity_eV": 3.42}, "film": {"formula": "GeO2", "space_group": "P4_2/mnm", "lattice_lengths_A": [4.4, 4.4, 2.875], "face": "(100)", "cells_in_the_ending": 1, "outer_planes_before_relaxing": "O, Ge at 0.9 Å, O at 1.7 Å, O at 2.2 Å", "on_the_relaxed_bare_face": "each element's outermost atom lies at a depth of 0.0 Å for O and 1.0 Å for Ge", "note": "The lattice lengths are the unstrained crystal's, and the bare levels the strained film's.", "hse06_gap_eV": 3.75, "r2scan_rvv10_gap_without_spin_orbit_coupling_eV": 2.51, "spin_orbit_coupling_included": true, "bare_ionisation_energy_eV": 9.71, "bare_electron_affinity_eV": 5.96}, "fit": "5 cells of GeO₂(100) on 1 of PrBr₃(11-20), with [010] along [0001], in 61.0 Å² and 160 atoms; the film is strained by +1.0% and −4.4% in the plane and +1.9% along its normal", "values": {"valence_offset_eV": -1.82, "conduction_offset_eV": -2.38, "work_of_separation_J_per_m2": 0.17, "shortest_distance_across_A": 3.29, "interface_dipole_eV": 0.16, "alignment": "staggered (type II), with the lower conduction edge in GeO₂ and the higher valence edge in PrBr₃"}, "standard_errors": {}, "definitions": {"valence_offset_eV": "The film's valence edge less the substrate's.", "conduction_offset_eV": "The film's conduction edge less the substrate's.", "work_of_separation_J_per_m2": "The energy to part the interface into two relaxed slabs, with the film still strained.", "shortest_distance_across_A": "The shortest distance between an atom of the substrate and one of the film.", "interface_dipole_eV": "How far joining raises the film's levels against the substrate's, from where a common vacuum level puts them."}, "search": ["the learned potential PET-MAD, with D3's dispersion, relaxed 32 placings, and has a work of separation of 0.18 J/m² for this one", "PrBr₃ ends, before relaxing and in one cell of its face, in Br, Br at 0.8 Å, Br at 1.3 Å, Pr₂ at 2.1 Å (the cut goes through a plane of Br₂, and leaves it partly filled, with Br)", "GeO₂ ends, before relaxing and in one cell of its face, in O, Ge at 0.9 Å, O at 1.7 Å, O at 2.2 Å", "the potential has no spin, and was given La in place of Pr"], "other_endings": [], "bonding": "shortest distance across 3.29 Å (O–Br, the film's atom first); contacts within 1.17 times their covalent radii and 0.7 Å of both atoms' shortest: none", "structure": {"cell_A": [[4.442, 0.0, 0.0], [0.0, 13.743, 0.0], [0.0, 0.0, 53.76]], "symbols": "Br Br Br Pr Pr Br Br Br Br Br Br Pr Pr Br Br Br Br Br Br Pr Pr Br Br Br Br Br Br Pr Pr Br Br Br Br Br Br Pr Pr Br Br Br O Ge O O Ge O O Ge O O Ge O O Ge O O Ge O O Ge O O Ge O O Ge O O Ge O O Ge O O Ge O O Ge O O Ge O O Ge O O Ge O O Ge O O Ge O O Ge O O Ge O O Ge O O Ge O O Ge O O Ge O O Ge O O Ge O O Ge O O Ge O O Ge O O Ge O O Ge O O Ge O O Ge O O Ge O O Ge O O Ge O O Ge O O Ge O O Ge O O Ge O", "substrate_atoms": 40, "positions_from_the_learned_potential_A": [[3.33, 11.34, 6.93], [1.11, 0.58, 7.65], [1.11, 4.04, 7.94], [3.33, 2.32, 9.04], [1.11, 11.47, 8.96], [3.33, 9.44, 9.81], [3.33, 13.16, 10.23], [3.33, 4.83, 10.86], [1.11, 2.03, 11.14], [1.11, 7.45, 11.74], [1.11, 11.1, 12.13], [3.33, 9.16, 13.0], [1.11, 4.58, 13.0], [3.33, 2.64, 13.84], [3.33, 6.28, 14.26], [3.33, 11.69, 14.87], [1.11, 8.92, 15.1], [1.11, 0.59, 15.71], [1.11, 4.23, 16.13], [3.33, 2.29, 16.97], [1.11, 11.45, 16.97], [3.33, 9.51, 17.81], [3.33, 13.15, 18.23], [3.33, 4.82, 18.83], [1.11, 2.05, 19.07], [1.11, 7.46, 19.67], [1.11, 11.1, 20.09], [3.33, 9.16, 20.93], [1.11, 4.58, 20.93], [3.33, 2.65, 21.8], [3.33, 6.29, 22.19], [3.33, 11.71, 22.74], [1.11, 8.9, 23.06], [1.1, 0.59, 23.64], [1.1, 4.29, 24.12], [3.32, 2.25, 24.98], [1.11, 11.44, 24.88], [3.34, 9.73, 25.93], [3.32, 13.17, 26.21], [1.09, 2.34, 26.98], [1.0, 4.82, 46.83], [1.54, 6.19, 45.84], [2.63, 4.82, 45.08], [0.33, 6.19, 44.44], [3.83, 4.82, 43.62], [2.96, 6.19, 42.77], [0.74, 4.82, 42.24], [1.6, 6.19, 41.38], [2.46, 4.82, 40.5], [0.24, 6.2, 40.01], [3.82, 4.82, 39.13], [2.97, 6.19, 38.26], [0.75, 4.82, 37.77], [1.6, 6.19, 36.89], [2.46, 4.82, 36.02], [0.24, 6.2, 35.52], [3.82, 4.82, 34.65], [2.96, 6.19, 33.78], [0.74, 4.82, 33.25], [1.61, 6.19, 32.41], [2.56, 4.82, 31.58], [0.41, 6.19, 30.95], [3.77, 4.82, 30.19], [3.24, 6.19, 29.18], [1.0, 7.57, 46.83], [1.54, 8.94, 45.84], [2.63, 7.57, 45.08], [0.33, 8.94, 44.44], [3.83, 7.57, 43.62], [2.96, 8.94, 42.77], [0.74, 7.57, 42.24], [1.6, 8.94, 41.38], [2.46, 7.57, 40.5], [0.24, 8.94, 40.01], [3.82, 7.57, 39.13], [2.97, 8.94, 38.26], [0.75, 7.56, 37.77], [1.6, 8.94, 36.89], [2.46, 7.57, 36.02], [0.24, 8.94, 35.52], [3.82, 7.57, 34.65], [2.96, 8.94, 33.78], [0.74, 7.57, 33.25], [1.61, 8.94, 32.41], [2.56, 7.57, 31.58], [0.41, 8.94, 30.95], [3.77, 7.57, 30.19], [3.22, 8.94, 29.2], [1.0, 10.32, 46.83], [1.54, 11.69, 45.84], [2.63, 10.32, 45.08], [0.33, 11.69, 44.44], [3.83, 10.32, 43.62], [2.96, 11.69, 42.77], [0.74, 10.32, 42.24], [1.6, 11.69, 41.38], [2.46, 10.32, 40.5], [0.24, 11.69, 40.01], [3.82, 10.32, 39.13], [2.97, 11.69, 38.26], [0.75, 10.31, 37.77], [1.6, 11.69, 36.89], [2.46, 10.32, 36.02], [0.24, 11.69, 35.52], [3.82, 10.32, 34.65], [2.96, 11.69, 33.78], [0.74, 10.32, 33.25], [1.61, 11.69, 32.41], [2.55, 10.32, 31.58], [0.41, 11.69, 30.95], [3.77, 10.31, 30.19], [3.25, 11.69, 29.17], [1.0, 13.07, 46.83], [1.54, 0.7, 45.84], [2.63, 13.07, 45.08], [0.33, 0.7, 44.44], [3.83, 13.06, 43.62], [2.96, 0.7, 42.77], [0.74, 13.06, 42.24], [1.6, 0.7, 41.38], [2.46, 13.07, 40.5], [0.24, 0.7, 40.01], [3.82, 13.06, 39.13], [2.97, 0.69, 38.26], [0.75, 13.06, 37.77], [1.6, 0.7, 36.89], [2.46, 13.07, 36.02], [0.24, 0.7, 35.52], [3.82, 13.06, 34.65], [2.96, 0.7, 33.78], [0.74, 13.07, 33.25], [1.61, 0.7, 32.4], [2.55, 13.06, 31.58], [0.41, 0.7, 30.94], [3.77, 13.06, 30.19], [3.22, 0.7, 29.19], [1.0, 2.07, 46.83], [1.54, 3.45, 45.84], [2.63, 2.07, 45.08], [0.33, 3.45, 44.44], [3.83, 2.07, 43.62], [2.96, 3.45, 42.77], [0.74, 2.07, 42.24], [1.6, 3.44, 41.38], [2.46, 2.07, 40.5], [0.24, 3.45, 40.01], [3.82, 2.07, 39.13], [2.97, 3.44, 38.26], [0.75, 2.07, 37.77], [1.6, 3.44, 36.89], [2.46, 2.07, 36.02], [0.24, 3.45, 35.52], [3.82, 2.07, 34.65], [2.96, 3.44, 33.78], [0.74, 2.07, 33.25], [1.62, 3.44, 32.4], [2.56, 2.07, 31.58], [0.41, 3.45, 30.94], [3.77, 2.07, 30.19], [3.23, 3.45, 29.19]], "relaxed_positions_A": [[3.33, 11.34, 6.93], [1.11, 0.58, 7.65], [1.11, 4.04, 7.94], [3.33, 2.32, 9.04], [1.11, 11.47, 8.96], [3.33, 9.44, 9.81], [3.33, 13.16, 10.23], [3.33, 4.83, 10.86], [1.11, 2.03, 11.14], [1.11, 7.45, 11.74], [1.11, 11.1, 12.13], [3.33, 9.16, 13.0], [1.11, 4.58, 13.0], [3.33, 2.64, 13.84], [3.33, 6.28, 14.26], [3.33, 11.69, 14.87], [1.11, 8.92, 15.1], [1.11, 0.59, 15.71], [1.11, 4.23, 16.13], [3.33, 2.29, 16.97], [1.11, 11.45, 16.97], [3.33, 9.51, 17.81], [3.33, 13.15, 18.23], [3.33, 4.82, 18.83], [1.11, 2.05, 19.07], [1.11, 7.46, 19.67], [1.11, 11.1, 20.09], [3.33, 9.16, 20.93], [1.11, 4.58, 20.93], [3.33, 2.65, 21.79], [3.33, 6.28, 22.19], [3.33, 11.71, 22.72], [1.11, 8.92, 23.06], [1.1, 0.57, 23.6], [1.1, 4.26, 24.11], [3.31, 2.22, 24.91], [1.11, 11.46, 24.8], [3.34, 9.76, 25.91], [3.32, 13.17, 26.16], [1.06, 2.31, 26.95], [1.02, 4.82, 46.81], [1.56, 6.2, 45.82], [2.64, 4.82, 45.06], [0.35, 6.2, 44.42], [3.84, 4.82, 43.6], [2.98, 6.2, 42.75], [0.75, 4.82, 42.22], [1.62, 6.2, 41.36], [2.48, 4.83, 40.48], [0.26, 6.2, 39.99], [3.84, 4.82, 39.11], [2.98, 6.19, 38.24], [0.76, 4.82, 37.75], [1.62, 6.2, 36.87], [2.48, 4.83, 36.0], [0.26, 6.2, 35.51], [3.84, 4.82, 34.63], [2.97, 6.2, 33.78], [0.75, 4.82, 33.24], [1.62, 6.2, 32.39], [2.58, 4.83, 31.58], [0.42, 6.2, 30.94], [3.78, 4.83, 30.17], [3.24, 6.2, 29.18], [1.02, 7.57, 46.81], [1.56, 8.95, 45.82], [2.64, 7.57, 45.06], [0.35, 8.95, 44.42], [3.84, 7.57, 43.6], [2.98, 8.95, 42.75], [0.75, 7.57, 42.22], [1.62, 8.94, 41.36], [2.48, 7.57, 40.48], [0.26, 8.95, 39.99], [3.84, 7.57, 39.11], [2.98, 8.94, 38.24], [0.76, 7.57, 37.75], [1.62, 8.94, 36.87], [2.48, 7.57, 36.0], [0.26, 8.95, 35.51], [3.84, 7.57, 34.63], [2.96, 8.95, 33.78], [0.75, 7.57, 33.24], [1.62, 8.94, 32.39], [2.57, 7.57, 31.58], [0.42, 8.95, 30.93], [3.78, 7.57, 30.18], [3.21, 8.95, 29.2], [1.02, 10.32, 46.81], [1.56, 11.69, 45.82], [2.64, 10.32, 45.06], [0.35, 11.69, 44.42], [3.84, 10.32, 43.6], [2.98, 11.69, 42.75], [0.75, 10.32, 42.22], [1.62, 11.69, 41.36], [2.48, 10.32, 40.48], [0.26, 11.7, 39.99], [3.84, 10.32, 39.11], [2.98, 11.69, 38.24], [0.76, 10.32, 37.75], [1.62, 11.69, 36.87], [2.48, 10.32, 36.0], [0.26, 11.7, 35.51], [3.84, 10.32, 34.63], [2.96, 11.69, 33.78], [0.75, 10.32, 33.24], [1.62, 11.7, 32.39], [2.56, 10.32, 31.58], [0.42, 11.69, 30.93], [3.77, 10.32, 30.18], [3.23, 11.69, 29.19], [1.02, 13.07, 46.81], [1.56, 0.7, 45.82], [2.64, 13.07, 45.06], [0.35, 0.7, 44.42], [3.84, 13.07, 43.6], [2.98, 0.7, 42.75], [0.75, 13.07, 42.22], [1.62, 0.7, 41.36], [2.48, 13.07, 40.48], [0.26, 0.7, 39.99], [3.84, 13.07, 39.11], [2.98, 0.7, 38.24], [0.76, 13.06, 37.75], [1.62, 0.7, 36.87], [2.48, 13.07, 36.0], [0.26, 0.7, 35.51], [3.84, 13.07, 34.63], [2.97, 0.7, 33.78], [0.75, 13.07, 33.24], [1.63, 0.7, 32.38], [2.57, 13.07, 31.58], [0.43, 0.7, 30.93], [3.77, 13.07, 30.18], [3.21, 0.7, 29.2], [1.02, 2.07, 46.81], [1.56, 3.45, 45.82], [2.64, 2.08, 45.06], [0.35, 3.45, 44.42], [3.84, 2.07, 43.6], [2.98, 3.45, 42.75], [0.75, 2.07, 42.22], [1.62, 3.45, 41.36], [2.48, 2.08, 40.48], [0.26, 3.45, 39.99], [3.84, 2.07, 39.11], [2.98, 3.44, 38.24], [0.76, 2.07, 37.75], [1.62, 3.45, 36.87], [2.48, 2.08, 36.0], [0.26, 3.45, 35.51], [3.84, 2.07, 34.63], [2.97, 3.45, 33.77], [0.75, 2.08, 33.24], [1.63, 3.45, 32.38], [2.58, 2.08, 31.58], [0.43, 3.45, 30.93], [3.78, 2.08, 30.16], [3.21, 3.46, 29.19]], "largest_force_eV_per_A": 0.109}, "notes_on_the_results": {"warnings": ["PrBr₃'s bare levels, and so the dipole, are those of its partly filled plane, and may be far from a real surface's. So may the line-up, where the crystals hardly bond."]}, "run_times": ["structure search with the learned potential PET-MAD and D3 (160 atoms): 530 s on 16 vCPUs (AMD EPYC).", "r²SCAN+rVV10 potentials and edges of a bulk crystal in our DFT code, 2 runs (6 to 8 atoms): 4 to 11 s each on 16 vCPUs (AMD EPYC, Intel Xeon).", "HSE06 band edges of a bulk crystal in our DFT code (8 atoms): 16 s on 16 vCPUs (AMD EPYC).", "HSE06 band edges of a bulk crystal in our DFT code (6 atoms): 5 s on 16 vCPUs (AMD EPYC).", "r²SCAN+rVV10 relaxation of a slab in our DFT code, 3 runs (40 to 160 atoms): 60 to 427 s each on 16 vCPUs (AMD EPYC, Intel Xeon).", "r²SCAN+rVV10 single point of a slab in our DFT code, 3 runs (40 to 160 atoms): 15 to 402 s each on 16 vCPUs (AMD EPYC, Intel Xeon)."]}